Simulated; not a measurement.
{"property": "how strain changes a point defect's energies", "host": "β-Ga2O3", "formula": "Ga2O3", "defect": "an interstitial H paired with an interstitial H", "symbol": "H_i–H_i", "method": "Plane-wave PAW DFT, in a supercell of 170 sites with one k-point away from Γ, Gaussian smearing of 0.01 eV and no symmetry, at 0 K and without vibrations, dispersion or spin–orbit coupling. Each charge starts from its own lowest site, structure and spin, which a search of many sites, rebonded shapes and random moves had found in r²SCAN and HSE06, without strain and with an older build. HSE06 relaxed the atoms to 0.005 eV/Å without strain, and to 0.01 at each strain of the series. DD-r²SCAN and r²SCAN each moved the atoms again, without strain. Each method has its own lattice and elastic constants, and its cutoff's middle is 510 eV in HSE06, 570 eV in DD-r²SCAN and 570 eV in r²SCAN. DD-r²SCAN is a dielectric-dependent global hybrid on r²SCAN, whose 26.5% of exact exchange is the inverse of r²SCAN's optical permittivity. G₀W₀ gives only the slope of the host's gap, on r²SCAN's orbitals and lattice and among 4×2×2 k-points, and warned that its gap or screening isn't converged. Each relaxed cell was searched for lower electronic states. A strained one starts from the unstrained structure and magnetic order, so another form may come lower under strain. Dipoles come from the stress less the perfect supercell's, averaged over the defect's own symmetry. Charged formation energies have Kumagai and Oba's correction, with r²SCAN's static permittivity and its slope in the strain. Their dipoles take the band edge's own slope, in place of the program's estimated offset.", "known_error": "Against measurements, and as a share of their mean size, HSE06 missed the volumes of 12 dopants in Si, Ge, GaAs and diamond by 20% on average, the pressure shifts of 16 levels in Si, Ge, GaAs and InP by 19%, and the traceless dipoles of 6 defects in Si and diamond by 26%, with every clear sign right. Most of those levels' shifts are largely the band's own. No other host was checked, and so no oxide or nitride.", "definitions": "Strain and stress are positive in tension. The conventional cell's a lies along x and its b in the plane of x and y, and tensors are listed as xx, yy, zz, yz, xz and xy. The elastic dipole is minus the formation energy's slope in the strain, with the atoms' chemical potentials fixed. The relaxation volume is that energy's slope in the pressure, where 1 Å³ is 6.24 meV/GPa. It's the crystal's change of volume at a fixed number of sites. An atom's listed neighbours are only its nearest, and may leave out bonds that are over about a tenth longer. A charged defect's values depend on where its electrons go, and have the Fermi level tied to the valence band's top unless they name the conduction band. Where a strain splits either edge, dipoles and slopes take its mean, while the series takes the highest valence state and the lowest conduction one. Under biaxial strain the crystal is a film on the named plane with a free face, and under uniaxial stress a bar along the named direction with free sides, both by linear elasticity. The values hold only for the printed form and its copies under the host's symmetry. Any form on an unlike site or along an unlike bond wasn't strained, though it can lie close in energy and have slopes of the other sign.", "notes": ["At the charge +2: In the search this pair lay above its separated parts at every Fermi level, so it isn't bound, and would last only while they can't move."], "host_crystal": {"space_group": "C2/m", "a_b_c_Å": {"HSE06": [12.279, 3.042, 5.808], "DD-r²SCAN": [12.163, 3.017, 5.77], "r²SCAN": [12.256, 3.04, 5.809]}, "β_in_HSE06_degrees": 103.8, "volume_per_atom_Å3": {"HSE06": 10.53, "DD-r²SCAN": 10.28, "r²SCAN": 10.51}, "bulk_modulus_GPa": {"HSE06": 181, "DD-r²SCAN": 197, "r²SCAN": 181}, "elastic_constants_in_HSE06_GPa": {"C11": 246, "C12": 127, "C13": 135, "C15": -19, "C22": 357, "C23": 81, "C25": 14, "C33": 358, "C35": 8, "C44": 52, "C46": 18, "C55": 76, "C66": 99}, "band_gap_eV": {"HSE06": 4.19, "DD-r²SCAN": 5.74, "r²SCAN": 3.02}, "gap_under_pressure_meV_per_GPa": {"HSE06": 46.3, "DD-r²SCAN": 44.7, "r²SCAN": 45.0, "G₀W₀": 53.8}, "dipole_to_add_per_unit_charge_for_the_conduction_band_in_HSE06_eV": [8.4, 7.8, 9.0, 0.0, -0.6, 0.0]}, "states": [{"charge": 2, "net_spin_μB": 0, "structure_in_HSE06": {"point_group_within_0.1_Å": "-1", "in_words": "One H lies between the sites, with 1 O at 1.04 Å. A second has the same distances.", "nearest_atoms_Å": ["H 0.02 -1.52 -0.19", "H -0.01 1.52 0.18", "O 0.18 -1.52 -1.22", "O -0.17 1.51 1.21"]}, "Bader_charges_and_volumes_in_HSE06": "H +0.64 e and 1.0 Å³; H +0.64 e and 1.0 Å³; the perfect host's Ga +2.01 e and 7.7 Å³; the perfect host's O -1.34 e and 12.4 Å³", "elastic_dipole_eV": {"HSE06": [7.4, 5.6, 8.0, 0.0, 1.5, 0.0], "r²SCAN": [6.2, 5.2, 8.1, 0.0, 1.1, 0.0]}, "relaxation_volume_Å3": {"HSE06": 6.3, "DD-r²SCAN": 5.8, "r²SCAN": 5.7}, "relaxation_volume_with_the_Fermi_level_at_the_conduction_band_Å3": {"HSE06": 21.1, "DD-r²SCAN": 20.1, "r²SCAN": 20.2}, "slopes_of_the_formation_energy": {"meV_per_%_of_biaxial_strain": {"(0 0 1)": {"HSE06": -83, "DD-r²SCAN": -77, "r²SCAN": -65}}, "meV_per_%_of_strain_under_uniaxial_stress": {"[1 0 0]": {"HSE06": -37, "DD-r²SCAN": -33, "r²SCAN": -25}}}}, {"charge": 0, "net_spin_μB": 0, "structure_in_HSE06": {"point_group_within_0.1_Å": "m", "in_words": "One H lies between the sites, with 1 H at 0.74 Å, 1 O at 1.89 Å, 2 Ga at 2.09 Å and 2 O at 2.09 to 2.10 Å. One H lies between the sites, with 1 H at 0.74 Å, 2 O at 1.97 to 1.98 Å, 2 Ga at 2.04 Å, 1 O at 2.18 Å and 1 O at 2.37 Å. The host's other largest moves are O by 0.32 Å.", "nearest_atoms_Å": ["H 0.16 0.00 -0.33", "H -0.16 0.00 0.33", "O 2.00 0.00 0.07", "O -0.84 1.55 1.34", "O -0.84 -1.56 1.34", "Ga -1.26 1.53 -0.47", "Ga -1.26 -1.53 -0.47", "O 0.14 1.54 -1.75", "O 0.14 -1.54 -1.75", "O -2.26 0.00 -0.78"]}, "Bader_charges_and_volumes_in_HSE06": "H +0.02 e and 3.1 Å³; H -0.03 e and 3.3 Å³", "elastic_dipole_eV": {"HSE06": [9.6, 6.6, 5.7, 0.0, -0.8, 0.0], "DD-r²SCAN": [10.4, 7.2, 6.0, 0.0, -0.6, 0.0], "r²SCAN": [9.9, 6.9, 5.9, 0.0, -0.6, 0.0]}, "relaxation_volume_Å3": {"HSE06": 6.8, "DD-r²SCAN": 6.7, "r²SCAN": 7.0}, "slopes_of_the_formation_energy": {"meV_per_%_of_biaxial_strain": {"(0 0 1)": {"HSE06": -127, "DD-r²SCAN": -138, "r²SCAN": -130}}, "meV_per_%_of_strain_under_uniaxial_stress": {"[1 0 0]": {"HSE06": -56, "DD-r²SCAN": -62, "r²SCAN": -57}}}}], "levels": [{"transition": "(+2/0)", "above_the_valence_band_eV": {"HSE06": 3.87, "DD-r²SCAN": 4.54, "r²SCAN": 2.93}, "growth_of_its_distance_from_the_valence_band_meV_per_GPa": {"HSE06": 2, "DD-r²SCAN": 3, "r²SCAN": 4}, "growth_of_its_distance_from_the_conduction_band_meV_per_GPa": {"HSE06": 45, "DD-r²SCAN": 42, "r²SCAN": 41}}], "agreement_of_the_methods": "Each of the defect's volumes and slopes has 3 methods. Of the 8 that aren't close to zero, they agree on every sign, and their range is a median 8% of the largest size. They agree on the order of the charges' volumes.", "series_in_HSE06": {"hydrostatic_pressure": {"volume_change_%": [-1.5, 0.0, 1.5], "pressure_GPa": [2.8, 0.0, -2.63], "band_gap_eV": [4.316, 4.19, 4.065], "charge_+2": {"change_in_formation_energy_meV": [104, 0, -108], "the_same_at_the_conduction_band_meV": [355, 0, -359], "mean_distance_from_H_to_its_1_nearest_O_Å": [1.043, 1.041, 1.039]}, "charge_0": {"change_in_formation_energy_meV": [118, 0, -112], "mean_distance_from_H_to_its_1_nearest_H_Å": [0.736, 0.737, 0.739]}, "(+2/0)_above_the_valence_band_eV": [3.88, 3.871]}, "biaxial_strain_on_(0 0 1)": {"strain_%": [-2.0, -1.0, 0.0, 1.0, 2.0], "stress_GPa": [-7.17, -3.62, 0.0, 3.62, 7.17], "volume_change_per_unit_strain": 1.39, "band_gap_eV": [4.386, 4.293, 4.19, 4.038, 3.861], "rise_of_the_valence_top_beyond_its_mean_slope_meV": [-2, -1, 0, 41, 98], "charge_+2": {"change_in_formation_energy_meV": [133, 74, 0, -8, 2], "the_same_at_the_conduction_band_meV": [525, 279, 0, -312, -656], "mean_distance_from_H_to_its_1_nearest_O_Å": [1.033, 1.038, 1.041, 1.043, 1.045]}, "charge_0": {"change_in_formation_energy_meV": [280, 133, 0, -122, -235], "mean_distance_from_H_to_its_1_nearest_H_Å": [0.739, 0.738, 0.737, 0.737, 0.737]}}, "uniaxial_stress_along_[1 0 0]": {"strain_%": [-1.0, 0.0, 1.0], "stress_GPa": [-1.6, 0.0, 1.59], "volume_change_per_unit_strain": 0.39, "band_gap_eV": [4.221, 4.19, 4.157], "charge_+2": {"change_in_formation_energy_meV": [35, 0, -36], "the_same_at_the_conduction_band_meV": [96, 0, -103], "mean_distance_from_H_to_its_1_nearest_O_Å": [1.039, 1.041, 1.043]}, "charge_0": {"change_in_formation_energy_meV": [58, 0, -54], "mean_distance_from_H_to_its_1_nearest_H_Å": [0.738, 0.737, 0.737]}}}, "run_times": ["HSE06 relaxation and search for lower states of the perfect supercell, in the DFT code (170 atoms): 29 s on one H200.", "HSE06 relaxation and search for lower states, in the DFT code (172 atoms): 35 s on one H100.", "HSE06 relaxations and searches for lower states under strain of the perfect supercell, in the DFT code, 2 runs (170 atoms): 53 to 57 s each on one H200.", "HSE06 relaxations and searches for lower states under strain of the perfect supercell, in the DFT code (170 atoms): 91 s on one H100.", "HSE06 relaxations and searches for lower states under strain, in the DFT code, 2 runs (172 atoms): 213 to 224 s each on one H200.", "HSE06 relaxation and search for lower states, in the DFT code (172 atoms): 35 s on one H200.", "DD-r²SCAN relaxation and search for lower states of the perfect supercell, in the DFT code (170 atoms): 42 s on one H200.", "DD-r²SCAN relaxation and search for lower states, in the DFT code, 2 runs (172 atoms): 44 to 47 s each on one H200.", "r²SCAN relaxation and search for lower states of the perfect supercell, in the DFT code (170 atoms): 139 s on 8 vCPUs (AMD EPYC).", "r²SCAN relaxation and search for lower states, in the DFT code, 2 runs (172 atoms): 123 to 171 s each on 8 vCPUs (AMD EPYC)."]}